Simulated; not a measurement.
{"formula": "Ti3PtAl2C", "space_group": "Fd-3m", "property": "plasma frequency and Fermi velocity", "method": {"name": "r²SCAN", "program": "The DFT code and BoltzTraP2 26.3.1", "known_error": "In our tests on 28 metals, its plasma frequencies missed the measured ones by 13% in the median and were mostly too high, most of all in the magnets Fe and FeSn, at 1.7 and 2.6 times the measured."}, "notes": ["BoltzTraP2 interpolated the bands from 328 irreducible k-points. The sums over the Fermi surface are at 300 K, without spin–orbit coupling. The plasma frequency is Drude's, unscreened. All electrons are taken to have one mean free path λ, which isn't calculated. Correlations that make electrons heavier are left out."], "values": {"plasma_frequency_eV": 1.9, "rms_fermi_velocity_1e5_m_per_s": 1.44, "resistivity_times_mean_free_path_1e-16_ohm_m2": 22.4}, "structure": {"origin_choice": 2, "cell": {"a": 11.606}, "sites": [["Ti", "48f", 0.4401, 0.125, 0.125], ["Pt", "16c", 0, 0, 0], ["Al", "32e", 0.21, 0.21, 0.21], ["C", "16d", 0.5, 0.5, 0.5]], "relaxed_in": "r²SCAN", "starting_structure": "a guess, made by putting other elements into another crystal's structure, and relaxing or resizing it with learned potentials"}, "ground_state": {"method": "r²SCAN", "program": "dft", "energy_above_hull_meV_per_atom": 0, "magnetic_order": "none"}, "notes_on_the_results": {"notes": ["On their own k-mesh, these sums have 0.92 states per eV and atom at the Fermi level."]}, "run_times": {"this_property": ["r²SCAN single point with band energies, 9 runs (28 atoms, 5×5×5 k-mesh): from 7 s (bands at 16 k-points) to 56 s (bands at 320 k-points) on 16 vCPUs (Intel Xeon), summing to 5.2 min.", "BoltzTraP2, band interpolation and Boltzmann transport, 5 runs (28 atoms, 12 bands): from 2 s (16 irreducible k-points) to 7 s (328 irreducible k-points) on 4 vCPUs (AMD EPYC), summing to 16 s.", "Together these used 84 vCPU-minutes."]}}